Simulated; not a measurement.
{"material": "Pm-3m ScPt₃(100) on Cmce Ba₂PdF₆(100)", "family": "metals on semiconductors and insulators", "design": {"substrate": "Ba2PdF6", "film": "ScPt3", "fit": 1}, "method": "One abrupt interface between two stoichiometric slabs in vacuum, at 0 K, with the film strained to the substrate. Indices are on the axes of each space group's standard setting. Each crystal was relaxed beforehand in r²SCAN+rVV10 in VASP. The learned potential PET-MAD ranked its faces and endings, and with D3 chose the arrangement, and but for magnetic metals and some other magnets set the film's thinning and inner displacements and each slab's far face, which DFT holds as they are. r²SCAN+rVV10 in our DFT code (PAW, 480 eV, dipole correction) relaxed up to 6 Å on each side of the interface, and the same atoms of each slab alone, for up to three pairs of endings. The values are those of the pair with the highest work of separation less the cost of its two cuts, which is the potential's less what the bare slabs gain in DFT. Band edges are those of the unstrained bulk crystals in HSE06, plus any spin–orbit shift from r²SCAN in VASP, lined up by the atoms' potentials in each slab's middle, and followed to the interface along any field there.", "check_against_measurements": {"summary": "The barriers were compared with published measurements on 249 pairs, whatever face was measured and with a pair's two barriers related by its measured gap, and were 0.45 eV off for electrons and 0.53 for holes (root mean square), with the largest misses on wide gaps. Their differences between two substrates under one metal beat predicting none, though for electrons only narrowly without the gaps of over 5 eV, but those between two metals on one substrate didn't: they were 0.44 eV off against 0.38, though 70% of those measured at 0.2 eV or more had the right sign. The works were compared with those of 62 pairs, mostly from liquid drops on ceramics or glass and then raised by 28% (the median by which the solid metals' calculated surface energies exceed their liquids' measured surface tensions), and were 0.76 J/m² too high on average, most of all on nitrides, SiC and diamond, and their differences were worse than predicting none (1.04 against 0.54 J/m²). The dipole is unchecked. Where two metals' barriers were calculated to differ by 0.65 eV or more, the measured difference was typically a third of that, so a ranking of metals is the calculation's, and may not hold in real contacts. The 25 electron barriers that were calculated at 0.6 eV or less, with 1.5 eV or more for holes, were 0.5 eV too low on average. About a fifth of the library was added after this comparison: most of its magnets, ordered alloys and semimetals, every crystal of over 24 atoms, and those with Pr, Nd or a noble gas. Eleven electron barriers with those metals, seven of them Cr's, were then 0.77 eV off, or 0.43 without Cr on BN, which was 2.2 eV too low. Three more were stopped unfinished.", "properties": {"electron barrier": {"bar": "missed, with an error in a change of substrate of 0.63 eV, against a bar of 0.40 and 1.31 for predicting no change", "least_change_taken_as_resolved": "0.65 eV"}, "hole barrier": {"bar": "missed, with an error in a change of substrate of 0.80 eV, against a bar of 0.40 and 1.71 for predicting no change", "least_change_taken_as_resolved": "0.8 eV"}}, "failed": {"a barrier's change between two metals on one substrate": "an error of 0.44 eV, against a bar of 0.40 and 0.38 for predicting no change", "work of separation": "an error in a change of 1.04 J/m², against a bar of 0.45 and 0.54 for predicting no change"}}, "known_limit": "Against measurements of liquid metals on crystals with a gap, this method's works of separation did worse than predicting no change. They are those of ideal, clean faces, and can be many times the measured ones, above all on diamond, SiC and nitrides. Our DFT code often warns that a k-mesh, which is shifted off Γ, lacks the crystal's symmetry. For 107 bulk crystals with that warning, the HSE06 gaps were within 0.1 eV of VASP's. Its effect on the slabs is untested.", "warnings": ["Nothing tests how far the two crystals would react in time, or whether this interface could be grown. Other faces, endings or oxygen contents can give very different values."], "caution": "Some of these results are doubtful; see the notes after them.", "substrate": {"formula": "Ba2PdF6", "space_group": "Cmce", "lattice_lengths_A": [17.05, 6.141, 6.14], "face": "(100)", "cells_in_the_ending": 1, "outer_planes_before_relaxing": "F₂, Ba₂ at 1.5 Å, F₄ at 2.9 Å (the cut goes through a plane of F₄, and leaves it partly filled, with F₂)", "on_the_relaxed_bare_face": "each element's outermost atom lies at a depth of 0.0 Å for F, 1.1 Å for Ba and 3.8 Å for Pd", "hse06_gap_eV": 4.02, "r2scan_rvv10_gap_without_spin_orbit_coupling_eV": 2.19, "spin_orbit_coupling_included": true, "bare_ionisation_energy_eV": 7.54, "bare_electron_affinity_eV": 3.51}, "film": {"formula": "ScPt3", "space_group": "Pm-3m", "lattice_lengths_A": [3.973, 3.973, 3.973], "face": "(100)", "cells_in_the_ending": 1, "outer_planes_before_relaxing": "ScPt, Pt₂ at 2.0 Å", "on_the_relaxed_bare_face": "each element's outermost atom lies at a depth of 0.0 Å for Sc and 0.1 Å for Pt", "note": "The lattice lengths are the unstrained crystal's, and the bare levels the strained film's.", "bare_work_function_eV": 4.63}, "fit": "5 cells of ScPt₃(100) on 2 of Ba₂PdF₆(100), with [02-1] along [01-1], in 75.4 Å² and 168 atoms; the film is strained by −2.2% and −2.3% in the plane and +2.5% along its normal", "values": {"electron_barrier_eV": 1.12, "hole_barrier_eV": 2.91, "work_of_separation_J_per_m2": 1.45, "shortest_distance_across_A": 1.98, "interface_dipole_eV": 0.0}, "standard_errors": {}, "definitions": {"electron_barrier_eV": "The substrate's conduction edge less the Fermi level.", "hole_barrier_eV": "The Fermi level less the substrate's valence edge.", "work_of_separation_J_per_m2": "The energy to part the interface into two relaxed slabs, with the film still strained.", "shortest_distance_across_A": "The shortest distance between an atom of the substrate and one of the film.", "interface_dipole_eV": "How far joining raises the film's levels against the substrate's, from where a common vacuum level puts them."}, "search": ["the learned potential PET-MAD, with D3's dispersion, relaxed 32 placings of 2 pairs of endings, and has a work of separation of 1.68 J/m² for this one", "Ba₂PdF₆ ends, before relaxing and in one cell of its face, in F₂, Ba₂ at 1.5 Å, F₄ at 2.9 Å (the cut goes through a plane of F₄, and leaves it partly filled, with F₂)", "ScPt₃ ends, before relaxing and in one cell of its face, in ScPt, Pt₂ at 2.0 Å"], "other_endings": ["in the same DFT with ScPt₃ ending in Pt₂, ScPt at 2.0 Å, which ranks 0.78 J/m² behind: electron barrier 1.03 eV, hole barrier 3.00 eV, dipole +0.71 eV and work of separation 0.65 J/m², with a bare work function of 5.25 eV for ScPt₃ and Pt–F nearest across (its joined cell's furthest atom, of F, moved 0.97 Å; less sure, for a field in a slab and a rearranged bare slab)"], "bonding": "shortest distance across 1.98 Å (Sc–F, the film's atom first); contacts within 1.17 times their covalent radii and 0.7 Å of both atoms' shortest: Sc–F 5.3 per nm² at 1.98–1.99 Å, Pt–Ba 5.3 per nm² at 3.54–3.83 Å, Sc–Ba 1.3 per nm² at 3.79 Å", "structure": {"cell_A": [[6.14, 6.141, 0.0], [-6.14, 6.141, 0.0], [0.0, 0.0, 50.4]], "symbols": "F F Ba Ba F F F F Pd Pd F F F F Ba Ba F F F F Ba Ba F F F F Pd Pd F F F F Ba Ba F F F F Ba Ba F F F F Pd Pd F F F F Ba Ba F F F F Ba Ba F F F F Pd Pd F F F F Ba Ba F F F F Ba Ba F F F F Pd Pd F F F F Ba Ba F F F F Ba Ba F F F F Pd Pd F F F F Ba Ba F F Pt Pt Sc Pt Pt Pt Sc Pt Pt Pt Sc Pt Pt Pt Sc Pt Pt Pt Sc Pt Pt Pt Sc Pt Pt Pt Sc Pt Pt Pt Sc Pt Pt Pt Sc Pt Pt Pt Sc Pt Pt Pt Sc Pt Pt Pt Sc Pt Pt Pt Sc Pt Pt Pt Sc Pt Pt Pt Sc Pt", "substrate_atoms": 108, "positions_from_the_learned_potential_A": [[-1.48, 10.79, 6.62], [-4.65, 7.63, 6.62], [-3.07, 6.14, 7.84], [0.01, 3.07, 7.84], [-2.07, 10.2, 9.25], [-1.0, 7.14, 9.19], [-4.05, 8.22, 9.24], [1.0, 5.14, 9.18], [-3.07, 9.21, 10.62], [-6.14, 6.14, 10.59], [2.08, 2.09, 12.01], [0.99, 5.16, 12.01], [-2.08, 10.19, 12.01], [-0.99, 7.12, 12.01], [-3.07, 6.14, 13.34], [0.0, 3.07, 13.34], [-1.53, 7.71, 14.87], [-4.6, 7.64, 14.87], [1.53, 4.57, 14.87], [4.6, 4.64, 14.87], [-3.07, 9.21, 16.4], [0.0, 0.0, 16.4], [-2.08, 7.12, 17.73], [-0.99, 10.19, 17.73], [2.08, 5.16, 17.73], [0.99, 2.09, 17.73], [-3.07, 6.14, 19.13], [0.0, 3.07, 19.13], [2.08, 5.16, 20.53], [0.99, 2.09, 20.53], [-2.08, 7.12, 20.53], [-0.99, 10.19, 20.53], [-3.07, 9.21, 21.86], [0.0, 0.0, 21.86], [4.6, 4.64, 23.39], [1.53, 4.57, 23.39], [-4.6, 7.64, 23.39], [-1.53, 7.71, 23.39], [-3.07, 6.14, 24.92], [0.0, 3.07, 24.92], [4.03, 4.13, 26.37], [-1.07, 7.38, 26.57], [-4.01, 8.23, 26.32], [0.67, 5.35, 26.04], [-3.02, 9.18, 27.74], [6.09, 6.12, 27.66], [-3.85, 8.05, 29.16], [0.9, 4.71, 28.72], [3.96, 4.06, 29.24], [-0.5, 7.12, 29.44], [2.45, 6.11, 30.16], [0.02, 2.5, 30.24], [-4.72, 6.85, 31.56], [4.62, 5.71, 31.53], [-1.48, 4.65, 6.62], [1.49, 7.63, 6.62], [3.07, 6.14, 7.84], [0.01, 9.21, 7.84], [-2.07, 4.06, 9.25], [5.14, 7.14, 9.19], [2.09, 8.22, 9.24], [-5.14, 5.14, 9.18], [-3.07, 3.07, 10.62], [0.0, 6.14, 10.59], [2.08, 8.23, 12.01], [-5.15, 5.16, 12.01], [-2.08, 4.05, 12.01], [5.15, 7.12, 12.01], [3.07, 6.14, 13.34], [-0.0, 9.21, 13.34], [-1.53, 1.57, 14.87], [1.53, 7.64, 14.87], [1.53, 10.71, 14.87], [-1.53, 4.64, 14.87], [3.07, 9.21, 16.4], [-0.0, 6.14, 16.4], [4.06, 7.12, 17.73], [-0.99, 4.05, 17.73], [-4.06, 5.16, 17.73], [0.99, 8.23, 17.73], [3.07, 6.14, 19.13], [-0.0, 9.21, 19.13], [-4.06, 5.16, 20.53], [0.99, 8.23, 20.53], [4.06, 7.12, 20.53], [-0.99, 4.05, 20.53], [3.07, 9.21, 21.86], [-0.0, 6.14, 21.86], [-1.53, 4.64, 23.39], [1.53, 10.71, 23.39], [1.53, 7.64, 23.39], [-1.53, 1.57, 23.39], [3.07, 6.14, 24.92], [-0.0, 9.21, 24.92], [-2.09, 3.98, 26.26], [5.13, 7.06, 26.23], [2.0, 8.23, 26.32], [-5.07, 5.21, 26.33], [3.06, 9.19, 27.67], [-0.02, 6.15, 27.69], [1.94, 8.38, 29.11], [-5.05, 5.35, 29.12], [-1.89, 3.88, 29.03], [4.8, 6.9, 28.98], [-2.63, 5.96, 30.28], [0.02, 9.71, 30.48], [-3.51, 3.68, 31.35], [0.35, 4.82, 31.37], [3.51, 7.69, 43.78], [2.28, 5.24, 43.78], [4.12, 5.85, 41.87], [1.67, 7.08, 41.81], [3.51, 7.7, 39.81], [2.28, 5.24, 39.81], [4.12, 5.86, 37.78], [1.67, 7.08, 37.8], [3.52, 7.7, 35.76], [2.28, 5.25, 35.75], [4.2, 5.88, 33.46], [1.71, 7.11, 33.74], [-3.86, 5.24, 43.78], [1.05, 8.92, 43.78], [-3.25, 3.4, 41.87], [0.44, 10.77, 41.81], [-3.86, 5.24, 39.81], [1.05, 8.92, 39.81], [-3.24, 3.39, 37.8], [0.43, 10.77, 37.81], [-3.87, 5.23, 35.79], [1.07, 8.89, 35.81], [-3.23, 3.37, 33.28], [0.46, 10.66, 33.87], [-0.18, 6.46, 43.78], [-1.4, 4.01, 43.78], [0.44, 4.62, 41.87], [-2.02, 5.85, 41.81], [-0.18, 6.47, 39.81], [-1.41, 4.01, 39.81], [0.44, 4.62, 37.8], [-2.03, 5.85, 37.81], [-0.17, 6.44, 35.77], [-1.42, 4.02, 35.79], [0.41, 4.74, 33.35], [-2.06, 5.83, 33.81], [-1.4, 10.15, 43.78], [-2.63, 7.69, 43.78], [-0.79, 8.31, 41.87], [2.89, 3.4, 41.81], [-1.41, 10.15, 39.81], [-2.63, 7.69, 39.81], [-0.79, 8.3, 37.78], [2.89, 3.4, 37.81], [-1.42, 10.16, 35.78], [-2.66, 7.69, 35.79], [-0.82, 8.24, 33.83], [2.88, 3.43, 33.78], [1.05, 2.78, 43.78], [-0.18, 0.32, 43.78], [-4.48, 7.08, 41.87], [-0.79, 2.17, 41.81], [1.05, 2.78, 39.81], [-0.18, 0.33, 39.81], [-4.49, 7.08, 37.79], [-0.79, 2.16, 37.79], [1.05, 2.81, 35.76], [-0.18, 0.34, 35.71], [-4.49, 7.11, 33.5], [-0.79, 2.27, 33.79]], "relaxed_positions_A": [[-1.48, 10.79, 6.62], [-4.65, 7.63, 6.62], [-3.07, 6.14, 7.84], [0.01, 3.07, 7.84], [-2.07, 10.2, 9.25], [-1.0, 7.14, 9.19], [-4.05, 8.22, 9.24], [1.0, 5.14, 9.18], [-3.07, 9.21, 10.62], [-6.14, 6.14, 10.59], [2.08, 2.09, 12.01], [0.99, 5.16, 12.01], [-2.08, 10.19, 12.01], [-0.99, 7.12, 12.01], [-3.07, 6.14, 13.34], [0.0, 3.07, 13.34], [-1.53, 7.71, 14.87], [-4.6, 7.64, 14.87], [1.53, 4.57, 14.87], [4.6, 4.64, 14.87], [-3.07, 9.21, 16.4], [0.0, 0.0, 16.4], [-2.08, 7.12, 17.73], [-0.99, 10.19, 17.73], [2.08, 5.16, 17.73], [0.99, 2.09, 17.73], [-3.07, 6.14, 19.13], [0.0, 3.07, 19.13], [2.08, 5.16, 20.53], [0.99, 2.09, 20.53], [-2.08, 7.12, 20.53], [-0.99, 10.19, 20.53], [-3.07, 9.21, 21.86], [0.0, 0.0, 21.86], [4.6, 4.64, 23.39], [1.53, 4.57, 23.39], [-4.6, 7.64, 23.39], [-1.53, 7.71, 23.39], [-3.07, 6.14, 24.92], [0.0, 3.07, 24.92], [4.03, 4.13, 26.34], [-1.12, 7.42, 26.54], [-4.0, 8.24, 26.28], [0.66, 5.38, 25.96], [-3.02, 9.19, 27.72], [6.08, 6.13, 27.64], [-3.84, 8.05, 29.13], [0.87, 4.62, 28.7], [3.96, 4.08, 29.21], [-0.46, 7.15, 29.5], [2.4, 6.1, 30.1], [-0.0, 2.47, 30.19], [-4.7, 6.88, 31.56], [4.55, 5.72, 31.5], [-1.48, 4.65, 6.62], [1.49, 7.63, 6.62], [3.07, 6.14, 7.84], [0.01, 9.21, 7.84], [-2.07, 4.06, 9.25], [5.14, 7.14, 9.19], [2.09, 8.22, 9.24], [-5.14, 5.14, 9.18], [-3.07, 3.07, 10.62], [0.0, 6.14, 10.59], [2.08, 8.23, 12.01], [-5.15, 5.16, 12.01], [-2.08, 4.05, 12.01], [5.15, 7.12, 12.01], [3.07, 6.14, 13.34], [0.0, 9.21, 13.34], [-1.53, 1.57, 14.87], [1.53, 7.64, 14.87], [1.53, 10.71, 14.87], [-1.53, 4.64, 14.87], [3.07, 9.21, 16.4], [0.0, 6.14, 16.4], [4.06, 7.12, 17.73], [-0.99, 4.05, 17.73], [-4.06, 5.16, 17.73], [0.99, 8.23, 17.73], [3.07, 6.14, 19.13], [0.0, 9.21, 19.13], [-4.06, 5.16, 20.53], [0.99, 8.23, 20.53], [4.06, 7.12, 20.53], [-0.99, 4.05, 20.53], [3.07, 9.21, 21.86], [0.0, 6.14, 21.86], [-1.53, 4.64, 23.39], [1.53, 10.71, 23.39], [1.53, 7.64, 23.39], [-1.53, 1.57, 23.39], [3.07, 6.14, 24.92], [0.0, 9.21, 24.92], [-2.1, 3.98, 26.21], [5.13, 7.07, 26.17], [2.01, 8.23, 26.29], [-5.06, 5.17, 26.3], [3.06, 9.2, 27.64], [-0.04, 6.15, 27.68], [1.94, 8.41, 29.08], [-5.01, 5.39, 29.13], [-1.89, 3.9, 29.0], [4.72, 6.91, 28.93], [-2.62, 5.98, 30.29], [0.03, 9.72, 30.43], [-3.48, 3.67, 31.37], [0.42, 4.75, 31.41], [3.51, 7.68, 43.76], [2.28, 5.22, 43.76], [4.12, 5.84, 41.85], [1.67, 7.07, 41.79], [3.51, 7.68, 39.79], [2.28, 5.22, 39.79], [4.12, 5.85, 37.75], [1.67, 7.06, 37.77], [3.52, 7.68, 35.74], [2.28, 5.23, 35.7], [4.2, 5.86, 33.46], [1.71, 7.1, 33.73], [-3.86, 5.22, 43.76], [1.05, 8.91, 43.76], [-3.24, 3.38, 41.85], [0.44, 10.75, 41.79], [-3.86, 5.22, 39.79], [1.05, 8.91, 39.79], [-3.24, 3.38, 37.77], [0.44, 10.76, 37.77], [-3.86, 5.21, 35.74], [1.08, 8.89, 35.79], [-3.24, 3.38, 33.31], [0.44, 10.64, 33.82], [-0.17, 6.45, 43.76], [-1.4, 3.99, 43.76], [0.44, 4.61, 41.85], [-2.02, 5.84, 41.79], [-0.18, 6.45, 39.79], [-1.4, 4.0, 39.79], [0.44, 4.61, 37.76], [-2.02, 5.83, 37.78], [-0.16, 6.42, 35.75], [-1.42, 4.0, 35.76], [0.43, 4.69, 33.4], [-2.05, 5.83, 33.78], [-1.4, 10.13, 43.76], [-2.63, 7.68, 43.76], [-0.79, 8.29, 41.85], [2.9, 3.38, 41.79], [-1.4, 10.14, 39.79], [-2.63, 7.68, 39.79], [-0.79, 8.29, 37.76], [2.89, 3.39, 37.77], [-1.42, 10.15, 35.77], [-2.66, 7.67, 35.77], [-0.8, 8.23, 33.81], [2.91, 3.37, 33.76], [1.05, 2.77, 43.76], [-0.17, 0.31, 43.76], [-4.47, 7.07, 41.85], [-0.79, 2.15, 41.79], [1.05, 2.77, 39.79], [-0.18, 0.31, 39.79], [-4.48, 7.07, 37.76], [-0.79, 2.15, 37.77], [1.05, 2.79, 35.73], [-0.17, 0.32, 35.7], [-4.51, 7.07, 33.52], [-0.8, 2.24, 33.77]], "largest_force_eV_per_A": 0.07}, "notes_on_the_results": {"warnings": ["Ba₂PdF₆'s bare levels, and so the dipole, are those of its partly filled plane, and may be far from a real surface's. So may the line-up, where the crystals hardly bond.", "The joined cell has rearranged, moving an atom of F in Ba₂PdF₆ by 2.5 Å, and another search could end elsewhere.", "Alone, the slab of Ba₂PdF₆ has rearranged, moving an atom of F by 2.5 Å. Its bare levels are that slab's, and the work is measured against it."]}, "run_times": ["structure search with the learned potential PET-MAD and D3 (168 atoms): 492 s on 16 vCPUs (AMD EPYC).", "r²SCAN+rVV10 potentials and edges of a bulk crystal in our DFT code (18 atoms): 8 s on 16 vCPUs (AMD EPYC).", "HSE06 band edges of a bulk crystal in our DFT code (18 atoms): 13 s on 16 vCPUs (AMD EPYC).", "r²SCAN+rVV10 relaxation of a slab in our DFT code, 5 runs (60 to 168 atoms): 61 to 1,048 s each on 16 vCPUs (Intel Xeon).", "r²SCAN+rVV10 single point of a slab in our DFT code, 2 runs (168 atoms): 408 to 410 s each on 60 vCPUs (AMD EPYC, Intel Xeon).", "r²SCAN+rVV10 single point of a slab in our DFT code, 3 runs (60 to 108 atoms): 62 to 251 s each on 16 vCPUs (AMD EPYC, Intel Xeon)."]}